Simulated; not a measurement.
{"property": "nucleation of a metal on a surface: a small cluster, flat against heaped", "metal": "W", "atoms": 6, "substrate": "α-cristobalite SiO₂(101) with 4.9 NH₂ per nm²", "series": ["W clusters on α-cristobalite SiO₂(101) with 4.9 NH₂ per nm², by the number of atoms", "Clusters of 6 atoms on α-cristobalite SiO₂(101) with 4.9 NH₂ per nm², by the metal", "Clusters of 6 W atoms, by the substrate"], "slab": "The slab was cut from the bulk crystal, with two sheets of tetrahedra. Its lowest layers are held at the bulk's places, and their cut bonds are capped with H. Its top was annealed with the learned potential PET-MAD-S 1.6, and r²SCAN+rVV10 then chose among several forms. Its cell has 120 atoms. Its top sheet keeps the crystal's tilts. So a structure in which the slab's atoms have moved far can count some of that gain as binding.", "method": "Plane-wave PAW DFT, with a dipole correction, a 2×2 k-mesh and 0.03 eV of Gaussian smearing, from which the energies are extrapolated to none. r²SCAN+rVV10 (cutoff 570 eV) chose the structures. PBEsol (510 eV) and rev-vdW-DF2 (510 eV) relaxed those again wherever they give a value, with no wider search. All are on r²SCAN+rVV10's lattice. HSE06+D3(BJ) (510 eV) gives single points on r²SCAN+rVV10's structures. In the DFT code each final energy had a search for lower electronic states with collinear spins, which doesn't try every magnetic order. There is no spin–orbit, zero-point or thermal term, and no vibrations were calculated. The free atom is in each method's lowest state, which needn't be the real atom's.", "search": "The learned potentials PET-MAD-S v1.6.0 and PET-OMat-S v1.0.0 (with D3) and a third one relaxed 522 random, grown and altered starts, and any that split or came within 4.3 Å of its periodic image was dropped. r²SCAN+rVV10 at 450 eV on a 1×1 k-mesh shifted off Γ began to relax 14 of their low structures, and went on with 5, of which 3 had the full settings. A potential also chose some of the relaxations' steps, but every structure here ends on DFT's own forces (at most 0.06 eV/Å, or 0.08 in the other relaxed methods).", "definitions": "A cluster is heaped if an atom sits on top of others, or stands over 1.2 Å above one and clearly further from the slab, so an upright one counts. Any other is called flat, and can be tilted, puckered or even three-dimensional. Either may be a saddle. One under which a bond of the slab has parted counts apart, as reacted. Reactions, alloying and defects weren't searched for. But for their difference, the energies are of the lower of flat and heaped, and a positive binding is a gain.", "known_errors": "This method missed our own marks against measurements. In r²SCAN+rVV10, dimers' binding on metals had a median error of 47% (0.09 eV; always guessing the measured median gives 34%), too strong in 6 of 14, with the right sign in 10 of 11 changes over 0.1 eV. Lone atoms' binding, nearly all on metals, had a median error of 26% (0.53 eV; always guessing the measured median gives 15%), too strong in 21 of 26, with the right sign in 48 of 62 changes over 0.1 eV. Whether the flat cluster of six is the lower gave the observed wetting in 50 of 59 pairs, and wrongly said 'wets' in 9 and 'does not wet' in 0, while guessing that metals alone are wetted gets 50. No nitride, silica or passivated face was among these. A search of twice the effort from another seed, on 25 random pairs of this sort, ended over 0.1 eV lower for 8 of 129 structures and as much higher for 1 (by at most 1.2 eV, or 11% of that one's binding against free atoms). It found 6 forms that the first hadn't, and missed 3. With a denser mesh (and a metal one layer thicker) or a wider sheet, the binding per atom of 12 clusters of four against free atoms moved by at most 0.09 eV (2%). Heaped less flat moved by at most 0.11 eV (10% of its mean size), but for one case whose new search missed the lowest heap, by 2.0 eV.", "doubts": ["Some of these results are doubtful; see the notes after them."], "energies_eV": {"binding per atom, against lone adatoms": {"r²SCAN+rVV10": 3.87, "PBEsol": 4.43, "rev-vdW-DF2": 4.21, "HSE06+D3(BJ)": 3.58}, "binding of the last atom, against a lone adatom": {"r²SCAN+rVV10": 5.12, "PBEsol": 5.68, "rev-vdW-DF2": 5.39}, "energy per atom over the bulk metal": {"r²SCAN+rVV10": 3.55, "PBEsol": 3.45, "rev-vdW-DF2": 3.29}, "binding per atom, against free atoms": {"r²SCAN+rVV10": 4.81, "PBEsol": 5.7, "rev-vdW-DF2": 5.44, "HSE06+D3(BJ)": 4.6}, "binding against two clusters, of 4 and 2 atoms": {"r²SCAN+rVV10": 6.35, "PBEsol": 6.2, "rev-vdW-DF2": 6.18, "HSE06+D3(BJ)": 5.95}, "binding against two clusters, of 3 and 3 atoms": {"r²SCAN+rVV10": 7.4, "PBEsol": 6.9, "rev-vdW-DF2": 6.43}}, "agreement_on_the_sign": {"binding per atom, against lone adatoms": "all 4 methods agree"}, "forms_not_found": {"flat": "The potentials' search gave no flat structure, so DFT tried none."}, "reacted_over_the_lowest_intact_in_r²SCAN+rVV10_eV": -0.97, "structures_in_r²SCAN+rVV10": {"surface_cell_ang": [[12.86, 0.0], [-2.05, 12.69]], "heaped": {"shape": "three-dimensional", "raised_atoms": 3, "distances_between_neighbours_ang": [2.38, 2.39, 2.41, 2.42, 2.43, 2.43, 2.43, 2.48, 2.5, 2.76, 2.77, 2.81], "each_atom's_nearest_in_the_slab_ang": ["N 2.33, H 2.41", "N 2.33", "H 3.89", "H 4.14", "N 4.40", "N 2.30"], "heights_over_the_clean_slab's_highest_atom_but_H_ang": [1.48, 1.56, 3.74, 3.33, 3.51, 1.19], "largest_move_of_a_slab_atom_but_H_ang": 0.45, "bader_charge_e": 0.02, "atoms'_Hirshfeld_moments_muB": [0.2, 0.2, 0.4, 0.4, 0.4, 0.2], "moment_of_the_cell_muB": 2.0, "highest_filled_and_lowest_empty_level_on_the_mesh_from_the_vacuum_eV": [-2.94, -2.34], "binding_within_the_cluster_lifted_off_and_frozen_eV": 24.99, "binding_of_that_frozen_cluster_to_the_slab_eV": 3.85, "distance_to_its_periodic_image_ang": 10.0, "atoms_from_its_middle_ang": ["W -1.47 0.28 -0.99", "W 0.15 -1.53 -0.91", "W -1.15 -0.41 1.27", "W 0.24 1.54 0.86", "W 1.26 -0.66 1.04", "W 0.96 0.79 -1.28"], "nearest_slab_atoms_ang": ["N 2.16 2.02 -2.82", "N 0.32 -3.40 -2.27", "N -3.29 -0.34 -2.30", "H -2.96 -1.28 -2.05", "H -0.60 -3.83 -2.14", "H 3.11 1.97 -2.44", "H 1.84 2.98 -2.67", "H 1.03 -4.00 -1.85", "H -4.21 -0.20 -1.87", "O -1.86 1.08 -4.01"]}, "reacted": {"shape": "three-dimensional", "distances_between_neighbours_ang": [2.28, 2.34, 2.42, 2.42, 2.46, 2.49, 2.53, 2.53, 2.8, 2.82, 2.86, 2.98], "each_atom's_nearest_in_the_slab_ang": ["N 1.98", "O 2.38, N 2.42", "H 3.96", "N 3.79", "N 2.26", "N 2.30"], "heights_over_the_clean_slab's_highest_atom_but_H_ang": [1.21, 0.54, 3.01, 2.71, 1.02, 0.99], "slab_bonds_parted": {"N–Si": 1}, "largest_move_of_a_slab_atom_but_H_ang": 2.57, "bader_charge_e": 1.05, "atoms'_Hirshfeld_moments_muB": [0.0, 0.5, 0.3, 0.2, 0.1, 0.7], "moment_of_the_cell_muB": 2.0, "highest_filled_and_lowest_empty_level_on_the_mesh_from_the_vacuum_eV": [-2.87, -2.31], "distance_to_its_periodic_image_ang": 10.3, "atoms_from_its_middle_ang": ["W 0.88 -1.33 -0.37", "W 1.41 1.36 -1.04", "W -1.05 -0.23 1.43", "W 1.24 0.68 1.13", "W -0.97 0.99 -0.56", "W -1.52 -1.48 -0.59"], "nearest_slab_atoms_ang": ["N 1.95 -2.91 0.14", "N -2.82 2.02 -1.37", "N -3.22 -2.45 -1.80", "O 2.33 0.33 -2.98", "N 2.34 3.47 -1.79", "Si 0.97 -0.74 -2.77", "H 2.92 -2.83 0.40", "H -3.98 -1.80 -1.61", "H -2.92 2.85 -0.78", "H 1.60 -3.81 0.44", "H -3.59 1.41 -1.14", "H 1.69 4.11 -1.34", "H -3.48 -3.33 -1.37", "H 3.23 3.56 -1.30", "H 0.82 -4.31 -1.63", "O -0.18 0.15 -3.61", "Si -2.72 2.46 -3.08"]}}, "states_in_HSE06+D3(BJ)": {"heaped": {"moment_of_the_cell_muB": 2.0, "highest_filled_and_lowest_empty_level_on_the_mesh_from_the_vacuum_eV": [-3.01, -2.11]}, "clean slab": {"band_edges_from_the_vacuum_on_a_2x2_mesh_through_Gamma_eV": [-6.7, -0.61]}}, "lone_adatom": {"binding_against_the_free_atom_eV": {"r²SCAN+rVV10": 0.94, "PBEsol": 1.27, "rev-vdW-DF2": 1.23, "HSE06+D3(BJ)": 1.02}, "in_r²SCAN+rVV10": {"each_atom's_nearest_in_the_slab_ang": ["N 2.25, N 2.27, H 2.46"], "heights_over_the_clean_slab's_highest_atom_but_H_ang": [0.55], "largest_move_of_a_slab_atom_but_H_ang": 0.57, "bader_charge_e": 0.13, "atoms'_Hirshfeld_moments_muB": [3.7], "moment_of_the_cell_muB": 4.0, "highest_filled_and_lowest_empty_level_on_the_mesh_from_the_vacuum_eV": [-2.48, -1.13]}}, "free_atom's_unpaired_electrons": {"r²SCAN+rVV10": 6.0, "PBEsol": 6.0, "rev-vdW-DF2": 6.0, "HSE06+D3(BJ)": 6.0}, "bulk_metal_cohesive_energy_eV": {"r²SCAN+rVV10": 8.35, "PBEsol": 9.14, "rev-vdW-DF2": 8.73}, "clean_slab_in_r²SCAN+rVV10": {"band_edges_from_the_vacuum_on_a_2x2_mesh_through_Gamma_eV": [-5.94, -0.5]}, "other_runs": "Those of the lone adatom, the clean slab and the other references are in this pair's record of two atoms, and each smaller cluster's in its own.", "notes_on_the_results": {"doubts": ["Under the lone adatom, a slab atom over 4.5 Å away moved by 1.6 Å, so its energy may include a change of the surface itself.", "Under the flat cluster of 5, a slab atom over 4.5 Å away moved by 0.5 Å, so its energy may include a change of the surface itself.", "Under the heaped cluster of 5, a slab atom over 4.5 Å away moved by 1.8 Å, so its energy may include a change of the surface itself.", "Under the heaped cluster, a slab atom over 4.5 Å away moved by 1.0 Å, so its energy may include a change of the surface itself.", "With 1, 2, 3, 4, 5 and 6 W a reacted structure lies lower in r²SCAN+rVV10, so the intact ones that the energies use are only metastable.", "The program questioned the state or energy of the heaped cluster in r²SCAN+rVV10 (unconfirmed_state) and the heaped cluster in HSE06+D3(BJ) (unconfirmed_state)."]}, "run_times": ["relaxations with a learned potential, and not DFT, 4 runs (126 atoms): 2 to 41 s each on one shared H100.", "search for a cluster's structures on the learned potential PET-MAD-S v1.6.0 (126 atoms): 1,211 s on 8 vCPUs (Intel Xeon).", "search for a cluster's structures on the learned potential PET-OMat-S v1.0.0 (126 atoms): 1,307 s on 8 vCPUs (AMD EPYC).", "r²SCAN+rVV10 points of a first look at a cluster, in the DFT code, 9 runs (126 atoms): 217 to 1,281 s each on 8 vCPUs (AMD EPYC, AMD EPYC 9755, Intel Xeon).", "r²SCAN+rVV10 points of a first look at a cluster (first steps chosen on PET-OMat-S v1.0.0, corrected to them), in the DFT code, 3 runs (126 atoms): 572 to 811 s each on 8 vCPUs (AMD EPYC 9755, Intel Xeon).", "r²SCAN+rVV10 points of a first look at a cluster (first steps chosen on PET-MAD-S v1.6.0, corrected to them), in the DFT code, 2 runs (126 atoms): 439 to 1,465 s each on 8 vCPUs (AMD EPYC 9755, Intel Xeon).", "r²SCAN+rVV10 points that relax a cluster, in the DFT code, 5 runs (126 atoms): 315 to 739 s each on 8 vCPUs (AMD EPYC 9755, Intel Xeon).", "r²SCAN+rVV10 points that relax a cluster, with the search for lower states, in the DFT code, 3 runs (126 atoms): 638 to 778 s each on 16 vCPUs (Intel Xeon, Intel Xeon 6975P-C).", "PBEsol points that relax a cluster, with the search for lower states, in the DFT code (126 atoms): 888 s on 16 vCPUs (Intel Xeon).", "rev-vdW-DF2 points that relax a cluster, with the search for lower states, in the DFT code (126 atoms): 816 s on 16 vCPUs (Intel Xeon).", "HSE06+D3(BJ) single point of a cluster on its slab, with the search for lower states, in the DFT code (126 atoms): 3,270 s on 32 vCPUs (AMD EPYC 9755).", "r²SCAN+rVV10 single points of a cluster lifted off its slab, with the search for lower states, in the DFT code (6 atoms): 379 s on 8 vCPUs (AMD EPYC 9755)."]}